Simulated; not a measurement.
{"formula": "Ce6BO6N3", "space_group": "P2_1", "property": "a calculation that gave no result", "of": {"calculation": "the analysis of the shells"}, "method": {"name": "the analysis of the shells, for the crystal as relaxed in r²SCAN", "program": "dft"}, "notes": ["The remaining notes are on the crystal's structure and ground state.", "r²SCAN leaves the 4f electron of trivalent Ce at the Fermi level, which can make an insulator a metal. A partly filled 4f shell has several states in r²SCAN, and a calculation can end in one that is up to 0.1 eV per atom above the lowest.", "Without a U, r²SCAN can turn an insulating oxide or halide with moments into a metal.", "r²SCAN can give a metal moments that are too large, or that the real one lacks, and can choose the wrong order."], "caution": "The crystal's structure or ground state is in some doubt; see the notes after the results.", "structure": {"cell": {"a": 3.594, "b": 10.762, "c": 12.372, "beta": 98.33}, "sites": [["Ce", "2a", 0.0455, 0, 0.0994], ["Ce", "2a", 0.1871, 0.1737, 0.3761], ["Ce", "2a", 0.1867, 0.8152, 0.3736], ["Ce", "2a", 0.2007, 0.4944, 0.3998], ["Ce", "2a", 0.4334, 0.1779, 0.8662], ["Ce", "2a", 0.4326, 0.8104, 0.8636], ["B", "2a", 0.3596, 0.4942, 0.7189], ["O", "2a", 0.0033, 0.2338, 0.0057], ["O", "2a", 0.1218, 0.638, 0.2442], ["O", "2a", 0.1231, 0.3506, 0.2466], ["O", "2a", 0.2817, 0.8337, 0.5655], ["O", "2a", 0.284, 0.1537, 0.5667], ["O", "2a", 0.4863, 0.9924, 0.9723], ["N", "2a", 0.2995, 0.494, 0.5988], ["N", "2a", 0.3888, 0.6126, 0.7791], ["N", "2a", 0.3896, 0.3765, 0.78]], "relaxed_in": "r²SCAN", "starting_structure": "a guess, made by putting other elements into another crystal's structure, and relaxing or resizing it with learned potentials"}, "ground_state": {"method": "r²SCAN", "program": "dft", "energy_above_hull_meV_per_atom": 0, "magnetic_order": "ferrimagnetic", "kind_of_order_is_decided_in_this_method": false}, "notes_on_the_results": {"notes": ["The DFT code has no result, since this run didn't finish.", "The remaining notes are on the crystal's structure and ground state.", "The crystal's structure is within 0.1 Å of space group Cmc2_1.", "The crystal's relaxation began in space group Cmcm with 32 atoms in the primitive cell, and didn't keep that symmetry.", "The magnetic order is undecided, since the lowest states are too close to rank with confidence."]}, "run_times": {"this_calculation": ["r²SCAN single point with density of states, with its SCF unconverged, 2 runs (64 atoms, 60 k-points, 360-point k-mesh for the density of states, spin-polarised): 1.7 to 2.0 h each on 16 vCPUs (Intel Xeon).", "r²SCAN single point with density of states, out of memory (64 atoms, 60 k-points, 360-point k-mesh for the density of states, spin-polarised): 4 s on 32 vCPUs (Intel Xeon).", "Together these used 61 vCPU-hours."]}}